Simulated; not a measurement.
{"formula": "Y2Pt3", "space_group": "C2/m", "property": "Bader charges", "method": {"name": "r²SCAN, with Bader's analysis of the density", "program": "our DFT code", "known_error": "In our tests on over 100 crystals, our DFT code's and VASP's mean charges of an element differed by 0.01 e in the median, and by about 0.3 e at most, in perchlorates, where our DFT code's match a calculation with all the electrons."}, "notes": ["Sites are numbered by element in the order of the structure's list, and are given only where an element's atoms differ by 0.05 e or more.", "A Bader charge is not an oxidation state: in a salt it's usually smaller, and in an alloy it also counts how the atoms share the space.", "Our own script averages the atoms' charges, and gives any maximum of the density on a bond between two like atoms of a non-metal or metalloid to those atoms.", "Electrons between the atoms, as in an electride, count as an atom's unless the density has a maximum there.", "The values leave out spin–orbit coupling."], "caution": "The crystal's structure or ground state is in some doubt; see the notes after the results.", "values": {"mean_charges_e": {"Y": 1.8, "Pt": -1.2}, "charges_of_unlike_sites_e": {"Pt1": -0.77, "Pt2": -0.76, "Pt3": -1.67, "Pt4": -1.15}, "mean_basin_volumes_Å3": {"Y": 14.5, "Pt": 24.3}}, "structure": {"cell": {"a": 16.795, "b": 4.385, "c": 5.604, "beta": 98.72}, "sites": [["Y", "4i", 0.1699, 0, 0.3259], ["Y", "4i", 0.3898, 0, 0.2024], ["Pt", "2a", 0, 0, 0], ["Pt", "2c", 0, 0, 0.5], ["Pt", "4i", 0.2322, 0, 0.8401], ["Pt", "4i", 0.4411, 0, 0.7254]], "relaxed_in": "r²SCAN", "starting_structure": "a guess, made by putting other elements into another crystal's structure, and relaxing or resizing it with learned potentials"}, "ground_state": {"method": "r²SCAN", "program": "our DFT code", "energy_above_hull_meV_per_atom": 4, "magnetic_order": "none"}, "notes_on_the_results": {"notes": ["The remaining notes are on the crystal's structure and ground state.", "Learned potentials relaxed some other structures of this formula and put them higher, and DFT didn't calculate them, so one may still be lower."]}, "run_times": {"this_property": ["Our DFT code, r²SCAN single point with Bader charges (10 atoms, 480 k-points): 12 s on 16 vCPUs (AMD EPYC)."]}}